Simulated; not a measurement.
{"material": "F-43m ZnTe(110) on F-43m CdS(110)", "family": "junctions of semiconductors and insulators", "design": {"substrate": "CdS F-43m", "film": "ZnTe", "fit": 1}, "method": "One abrupt interface between two stoichiometric slabs in vacuum, at 0 K, with the film strained to the substrate. Indices are on the axes of each space group's standard setting. Each crystal was relaxed beforehand in r²SCAN+rVV10 in VASP. The learned potential PET-MAD ranked its faces and endings, and with D3 chose the arrangement, and but for magnetic metals and some other magnets set the film's thinning and inner displacements and each slab's far face, which DFT holds as they are. r²SCAN+rVV10 in our DFT code (PAW, 480 eV, dipole correction) relaxed up to 6 Å on each side of the interface, and the same atoms of each slab alone, for up to three pairs of endings. The values are those of the pair with the highest work of separation less the cost of its two cuts, which is the potential's less what the bare slabs gain in DFT. Band edges are those of the unstrained bulk crystals in HSE06, plus any spin–orbit shift from r²SCAN in VASP, lined up by the atoms' potentials in each slab's middle, and followed to the interface along any field there.", "check_against_measurements": {"summary": "The valence offsets were compared with published measurements on 103 pairs, whatever face was measured, and the conduction offsets on 40, many of them derived from measured gaps. They were 0.91 and 0.93 eV off (root mean square). Half of the valence offsets were within 0.38 eV, but 19 missed by over 1 eV, and the worst by 3.9 eV. Sorted afterwards, those with a face that is said to be made neutral by a partly filled plane, or with a warning of a field, did no better than predicting no change, and those with a gap of over 6 eV were about 1.2 eV off. The work and the dipole are unchecked. About a fifth of the library was added after this comparison: most of its magnets, ordered alloys and semimetals, every crystal of over 24 atoms, and those with Pr, Nd or a noble gas.", "properties": {"valence offset": {"bar": "missed, with a mean error in a change of 0.92 eV, against a bar of 0.35 and 1.76 for predicting no change", "least_change_taken_as_resolved": "0.95 eV"}, "conduction offset": {"bar": "missed, with a mean error in a change of 0.70 eV, against a bar of 0.35 and 1.42 for predicting no change", "least_change_taken_as_resolved": "0.95 eV"}}}, "known_limit": "Our DFT code often warns that a k-mesh, which is shifted off Γ, lacks the crystal's symmetry. For 107 bulk crystals with that warning, the HSE06 gaps were within 0.1 eV of VASP's. Its effect on the slabs is untested.", "warnings": ["Nothing tests how far the two crystals would react in time, or whether this interface could be grown. Other faces, endings or oxygen contents can give very different values."], "substrate": {"formula": "CdS", "space_group": "F-43m", "lattice_lengths_A": [5.862, 5.862, 5.862], "face": "(110)", "cells_in_the_ending": 1, "outer_planes_before_relaxing": "CdS, CdS at 2.1 Å", "on_the_relaxed_bare_face": "each element's outermost atom lies at a depth of 0.0 Å for S and 0.7 Å for Cd", "hse06_gap_eV": 2.11, "r2scan_rvv10_gap_without_spin_orbit_coupling_eV": 1.5, "spin_orbit_coupling_included": true, "bare_ionisation_energy_eV": 6.7, "bare_electron_affinity_eV": 4.59}, "film": {"formula": "ZnTe", "space_group": "F-43m", "lattice_lengths_A": [6.085, 6.085, 6.085], "face": "(110)", "cells_in_the_ending": 1, "outer_planes_before_relaxing": "ZnTe, ZnTe at 2.2 Å", "on_the_relaxed_bare_face": "each element's outermost atom lies at a depth of 0.0 Å for Te and 0.8 Å for Zn", "note": "The lattice lengths are the unstrained crystal's, and the bare levels the strained film's.", "hse06_gap_eV": 2.03, "r2scan_rvv10_gap_without_spin_orbit_coupling_eV": 1.83, "spin_orbit_coupling_included": true, "bare_ionisation_energy_eV": 5.34, "bare_electron_affinity_eV": 3.31}, "fit": "1 cell of ZnTe(110) on 1 of CdS(110), with [1-10] along [1-10], in 24.3 Å² and 40 atoms; the film is strained by −3.7% and −3.7% in the plane and +2.9% along its normal", "values": {"valence_offset_eV": 1.29, "conduction_offset_eV": 1.21, "work_of_separation_J_per_m2": 1.06, "shortest_distance_across_A": 2.32, "interface_dipole_eV": -0.07, "alignment": "staggered (type II), with the lower conduction edge in CdS and the higher valence edge in ZnTe"}, "standard_errors": {}, "definitions": {"valence_offset_eV": "The film's valence edge less the substrate's.", "conduction_offset_eV": "The film's conduction edge less the substrate's.", "work_of_separation_J_per_m2": "The energy to part the interface into two relaxed slabs, with the film still strained.", "shortest_distance_across_A": "The shortest distance between an atom of the substrate and one of the film.", "interface_dipole_eV": "How far joining raises the film's levels against the substrate's, from where a common vacuum level puts them."}, "search": ["the learned potential PET-MAD, with D3's dispersion, relaxed 32 placings, and has a work of separation of 1.12 J/m² for this one", "CdS ends, before relaxing and in one cell of its face, in CdS, CdS at 2.1 Å", "ZnTe ends, before relaxing and in one cell of its face, in ZnTe, ZnTe at 2.2 Å"], "other_endings": [], "bonding": "shortest distance across 2.32 Å (Zn–S, the film's atom first); contacts within 1.17 times their covalent radii and 0.7 Å of both atoms' shortest: Zn–S 4.1 per nm² at 2.32 Å, Te–Cd 4.1 per nm² at 2.78 Å", "structure": {"cell_A": [[4.145, 0.0, 0.0], [0.0, 5.862, 0.0], [0.0, 0.0, 56.0]], "symbols": "Cd S Cd S Cd S Cd S Cd S Cd S Cd S Cd S Cd S Cd S Cd S Zn Te Zn Te Zn Te Zn Te Zn Te Zn Te Zn Te Zn Te Zn Te", "substrate_atoms": 22, "positions_from_the_learned_potential_A": [[0.01, 0.44, 8.23], [2.08, 1.59, 7.58], [2.08, 2.96, 9.67], [0.01, 4.42, 9.84], [0.0, 0.05, 11.91], [2.08, 1.51, 11.81], [2.07, 2.93, 13.92], [0.0, 4.4, 13.92], [0.0, 0.0, 15.99], [2.07, 1.47, 15.99], [2.07, 2.93, 18.06], [0.0, 4.4, 18.06], [0.0, 0.0, 20.14], [2.07, 1.47, 20.14], [2.07, 2.93, 22.21], [0.0, 4.4, 22.21], [0.0, 0.02, 24.24], [2.07, 1.48, 24.29], [2.07, 2.96, 26.35], [4.14, 4.41, 26.31], [0.0, 0.01, 28.36], [2.08, 1.47, 28.42], [2.07, 3.13, 47.64], [4.14, 4.38, 48.42], [0.01, 5.55, 46.08], [2.08, 1.25, 45.91], [2.08, 2.67, 43.72], [0.01, 4.21, 43.79], [0.01, 5.58, 41.55], [2.08, 1.25, 41.55], [2.08, 2.65, 39.33], [0.01, 4.19, 39.33], [0.01, 5.58, 37.12], [2.08, 1.25, 37.12], [2.08, 2.63, 34.89], [0.01, 4.17, 34.93], [0.0, 5.58, 32.75], [2.07, 1.26, 32.68], [2.07, 2.63, 30.42], [4.15, 4.17, 30.57]], "relaxed_positions_A": [[0.01, 0.44, 8.23], [2.08, 1.59, 7.58], [2.08, 2.96, 9.67], [0.01, 4.42, 9.84], [0.0, 0.05, 11.91], [2.08, 1.51, 11.81], [2.07, 2.93, 13.92], [0.0, 4.4, 13.92], [0.0, 0.0, 15.99], [2.07, 1.47, 15.99], [2.07, 2.93, 18.06], [0.0, 4.4, 18.06], [0.0, 0.0, 20.14], [2.07, 1.47, 20.14], [2.07, 2.93, 22.21], [0.0, 4.4, 22.21], [0.0, 0.03, 24.25], [2.07, 1.48, 24.29], [2.07, 2.96, 26.36], [4.14, 4.41, 26.3], [0.0, 0.01, 28.37], [2.07, 1.47, 28.42], [2.06, 3.13, 47.66], [4.14, 4.37, 48.44], [0.0, 5.54, 46.1], [2.07, 1.25, 45.93], [2.08, 2.66, 43.74], [0.0, 4.21, 43.81], [0.01, 5.57, 41.57], [2.08, 1.25, 41.57], [2.08, 2.64, 39.36], [0.01, 4.18, 39.36], [0.01, 5.57, 37.14], [2.08, 1.25, 37.14], [2.08, 2.62, 34.91], [0.0, 4.17, 34.95], [0.0, 5.57, 32.76], [2.07, 1.25, 32.68], [2.07, 2.62, 30.43], [4.15, 4.17, 30.56]], "largest_force_eV_per_A": 0.019}, "run_times": ["structure search with the learned potential PET-MAD and D3 (40 atoms): 93 s on 16 vCPUs (AMD EPYC).", "r²SCAN+rVV10 potentials and edges of a bulk crystal in our DFT code, 2 runs (2 atoms): 4 to 13 s each on 16 vCPUs (AMD EPYC, Intel Xeon).", "HSE06 band edges of a bulk crystal in our DFT code, 2 runs (2 atoms): 7 to 26 s each on 16 vCPUs (Intel Xeon).", "r²SCAN+rVV10 relaxation of a slab in our DFT code, 3 runs (18 to 40 atoms): 26 to 59 s each on 16 vCPUs (AMD EPYC, Intel Xeon).", "r²SCAN+rVV10 single point of a slab in our DFT code, 3 runs (18 to 40 atoms): 11 to 56 s each on 16 vCPUs (AMD EPYC, Intel Xeon)."]}